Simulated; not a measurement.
{"property": "local vibrational modes of a defect", "host": "hafnon, HfSiO₄", "formula": "HfSiO4", "defect": "B on a site of Si paired with La on a site of Hf", "symbol": "B_Si–La_Hf", "charge": "0", "space_group_of_the_host": "I4_1/amd", "series": ["Local modes of B on a site of Si paired with another defect, in hafnon, HfSiO₄", "Local modes of B_Si–La_Hf in hafnon, HfSiO₄, by charge", "Local modes of B_Si–La_Hf(0) across hosts"], "method": "Every value is calculated by DFT, and not measured, in the plane-wave PAW program VASP 6.6.1, and is in the meta-GGA r²SCAN unless it's under another method's name. The cell has 96 sites, on the lattice of r²SCAN in our DFT code, with one mean-value k-point, a cutoff of 500 eV and the PAW files B_GW, Hf_sv_GW, La_GW, O_GW_new and Si. Each run began with a rough one in PBEsol. The form and spin that it starts from were the lowest at this charge in HSE06, in a search of many sites, shapes and spins in our DFT code, on an earlier build, in which this charge is stable for some Fermi levels. That leaves out states whose carrier spreads into the host's bands. Such a search misses a lower form in about 4% of cases. r²SCAN relaxed that start, and moved the light atom (B#1) by ±0.02 Å along three axes. The other force constants began as the perfect supercell's in r²SCAN, with guessed springs for new bonds. Those that a local mode needs were then calculated, by further moves along it, until at least 95% of it lay along calculated moves. That analysis is by our own code. To compare methods, the screened hybrid HSE06 and the GGAs PBEsol and RPBE were each set to relax the defect in that cell, and to move it there along the highest of those modes, up to three (only the highest of a degenerate set), allowing for a small change in their shape. All keep that one lattice. Each method's own would change its values. There is no dispersion term, spin–orbit coupling, temperature or zero-point expansion of the lattice.", "lab_check": "For modes of heavier atoms, r²SCAN passed a check against 45 measured lines in semiconductors, with none in an oxide. It found no mode for one. Its harmonic values of the rest were 2.0% off on average and 9% at worst, and its changes between defects in one host were 8% off, with the right sign in 269 of the 270 that were over 3%. HSE06 was about 2% off, and PBEsol and RPBE 3 to 4% too low. Over both H and heavier atoms, 45 isotope shifts were 4.6% off. Most of the measured lines were read in abstracts, reviews and tables, and no mode in a gap of the host's bands was among them.", "known_error": "In 95 defects in oxides, nitrides and other crystals with wide gaps, a cell of about twice this size changed local modes by 0.5% on average and 2.6% at most, but for one that relaxed otherwise. A 2×2×2 k-mesh changed those of about 120 defects by 0.2% on average and 3% at most. Harder PAW files at 950 eV changed 115 defects' modes by 0.5% on average and 7% at most. Moving every atom changed three defects' by at most 0.2%. A mode near a band's edge can count as local in one cell and not in another, and one can be missed if it's weakly localised, above all in a gap, or if it lies mostly on a displaced neighbour. Under 1,000 cm⁻¹ HSE06's values, which come from its forces, are now and then rough. ", "definitions": "A local mode here lies outside the perfect crystal's phonon bands (over 1% above their top, or in a gap and 2.5% clear of them), and has at least 30% of its kinetic energy on the light atoms and their neighbours. The defect's other atoms may have modes of their own, which are given apart, and only where they were calculated and lie over 2% above the bands. The point group is that of the atoms within about 3 Å of the defect, to 0.05 Å. Modes that it makes degenerate are given as one, at their mean, since the cell's shape and its k-points can split them, and can lower the point group too. Wavenumbers are harmonic unless they're called anharmonic, and are for each element's commonest isotope. Whether a mode shows in infrared absorption or Raman scattering isn't calculated. A light atom's force constants and own wavenumbers are with every other atom held, along its three principal axes, and aren't lines of a spectrum. Its quartiles are those of the wavenumbers among which its kinetic energy along that axis is shared once all atoms move. Inside the host's bands these are rough, since they rest mostly on the perfect crystal's force constants, and are no sharp lines. A small v is a vacancy.", "structure_in_r²SCAN": {"shape": "One La lies on an 8-fold site of Hf, with 8 O at 2.29 to 2.59 Å. One B lies 0.39 Å from a 4-fold site of Si, with 4 O at 1.38 to 1.57 Å. Those two atoms are 3.72 Å apart. Of the host's other atoms, these have drawn together: O–O from 2.43 to 1.53 Å.", "point_group": "Cs", "atoms_Å": {"B#1": "0.000 0.000 0.000", "O#2": "-0.099 1.148 0.750", "O#3": "-0.099 -1.148 0.751", "O#4": "0.838 -0.001 -1.247", "O#5": "-0.683 -0.002 -1.417", "La#6": "-3.244 0.000 -1.831"}, "largest_force_left_eV/Å": 0.009}, "electrons_in_r²SCAN": {"net_spin_μB": 0, "least_gap_within_one_spin_at_the_k_point_eV": 2.99, "energies_of_other_net_spins_above_it_unrelaxed_eV": {"2 μB": 2.21}}, "top_of_the_host's_phonon_bands_in_r²SCAN": "1117 cm⁻¹, from the force constants of a perfect cell of 180 sites. Those lack the long-range field of the longest longitudinal optical waves, which may lie higher, or in a gap. Without that field a gap among the optical bands can also close, and a mode in it then isn't listed.", "local_modes": [{"r²SCAN_wavenumber_cm⁻¹": 1232, "degeneracy": 1, "lies": "10% above the host's phonon bands", "shares_of_its_kinetic_energy": {"B#1": 0.63, "O#3": 0.16, "O#2": 0.15}, "moves_for_a_longest_of_1": {"B#1": "0.00 1.00 0.00", "O#2": "0.02 -0.37 -0.18", "O#3": "-0.02 -0.37 0.18"}, "changes_of_bonds_with_those_moves": {"B#1–O#2": -1.24, "B#1–O#3": 1.25}, "direction_of_B#1's_move": "90° from the c axis", "isotopes_in_r²SCAN": [{"change": "¹⁰B in place of ¹¹B at B#1", "wavenumber_cm⁻¹": 1271, "shift_cm⁻¹": 38.6}], "by_method_cm⁻¹": {"r²SCAN": 1232, "HSE06": 1242, "PBEsol": 1213, "RPBE": 1217}, "methods'_range_as_%_of_their_mean": 2.3}, {"r²SCAN_wavenumber_cm⁻¹": 1157, "degeneracy": 1, "lies": "4% above the host's phonon bands, but so near them that the longest longitudinal optical waves, which the cell lacks, may reach it", "shares_of_its_kinetic_energy": {"B#1": 0.44, "O#2": 0.13, "O#3": 0.13, "O#4": 0.03}, "moves_for_a_longest_of_1": {"B#1": "-0.18 0.00 0.98", "O#2": "0.03 -0.36 -0.26", "O#3": "0.03 0.36 -0.26", "O#4": "0.18 0.00 -0.10", "O#5": "-0.11 0.00 -0.05"}, "changes_of_bonds_with_those_moves": {"B#1–O#2": -1.0, "B#1–O#3": -0.99, "B#1–O#4": 1.1, "B#1–O#5": 0.9}, "direction_of_B#1's_move": "10° from the c axis", "isotopes_in_r²SCAN": [{"change": "¹⁰B in place of ¹¹B at B#1", "wavenumber_cm⁻¹": 1185, "shift_cm⁻¹": 27.5}], "by_method_cm⁻¹": {"r²SCAN": 1157, "HSE06": 1185, "PBEsol": 1147, "RPBE": 1154}, "methods'_range_as_%_of_their_mean": 3.2}, {"r²SCAN_wavenumber_cm⁻¹": 775, "degeneracy": 1, "lies": "in the gap between the host's phonon bands, from 681 to 877 cm⁻¹", "shares_of_its_kinetic_energy": {"O#5": 0.32, "O#4": 0.26, "B#1": 0.2, "O#2": 0.09, "O#3": 0.09}, "moves_for_a_longest_of_1": {"B#1": "-0.18 0.00 0.93", "O#2": "0.02 0.53 -0.05", "O#3": "0.02 -0.53 -0.04", "O#4": "-0.85 0.00 -0.29", "O#5": "1.00 0.00 -0.02"}, "changes_of_bonds_with_those_moves": {"B#1–O#2": -0.1, "B#1–O#3": -0.1, "B#1–O#4": 0.64, "B#1–O#5": 0.34}, "isotopes_in_r²SCAN": [{"change": "¹⁰B in place of ¹¹B at B#1", "wavenumber_cm⁻¹": 782, "shift_cm⁻¹": 6.7}], "by_method_cm⁻¹": {"r²SCAN": 775, "HSE06": 843, "PBEsol": 727, "RPBE": 707}, "methods'_range_as_%_of_their_mean": 17.7}], "light_atoms_in_r²SCAN": [{"atom": "B#1", "neighbours_Å": {"O#2": 1.375, "O#3": 1.375, "O#4": 1.502, "O#5": 1.573}, "principal_axes": [{"axis": "0.00 1.00 -0.01", "force_constant_eV/Å²": 43.4, "own_wavenumber_cm⁻¹": 1036, "quartiles_cm⁻¹": [550, 1230, 1230]}, {"axis": "0.19 -0.01 -0.98", "force_constant_eV/Å²": 38.8, "own_wavenumber_cm⁻¹": 979, "quartiles_cm⁻¹": [780, 1050, 1160]}, {"axis": "0.98 0.00 0.19", "force_constant_eV/Å²": 11.0, "own_wavenumber_cm⁻¹": 520, "quartiles_cm⁻¹": [360, 600, 620]}]}], "bonds_by_method_Å": {"mean from B#1 to O#2 and O#3": {"r²SCAN": 1.375, "HSE06": 1.375, "PBEsol": 1.382, "RPBE": 1.382}}, "host_crystal": {"primitive_cell_Å": ["3.2906 3.2906 2.9854", "-3.2906 -3.2906 2.9854", "3.2906 -3.2906 -2.9854"], "supercell_matrices": {"96 sites": [[-2, 0, 0], [0, 0, -2], [-2, -2, -2]]}}, "run_times": ["r²SCAN relaxation, force constants and local modes, in VASP, in the small cell (96 atoms): 8,788 s on 16 vCPUs (Intel Xeon).", "HSE06 relaxation and displacements, in VASP, in the small cell (96 atoms): 5,222 s on 32 vCPUs (AMD EPYC).", "PBEsol relaxation and displacements, in VASP, in the small cell (96 atoms): 1,089 s on 16 vCPUs (AMD EPYC).", "RPBE relaxation and displacements, in VASP, in the small cell (96 atoms): 1,258 s on 16 vCPUs (Intel Xeon).", "r²SCAN single point at another spin, in VASP, in the small cell (96 atoms): 266 s on 16 vCPUs (Intel Xeon)."]}